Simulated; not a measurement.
{"formula": "PbOsF7", "space_group": "P-1", "property": "altermagnetism and spin splitting", "method": {"name": "r²SCAN+rVV10", "program": "dft", "known_error": "Its classing of a given order agreed with a second analysis for all 137 antiferromagnets in our tests, so it is as sure as the calculated order and structure."}, "notes": ["These values belong to the calculated collinear order, which may well not be the real one, and another order would have others.", "The values leave out spin–orbit coupling.", "The remaining notes are on the crystal's structure and ground state.", "Without a U, the gap in r²SCAN+rVV10 of a compound with moments on an open d shell can be several times too narrow.", "With spin–orbit coupling a gap in r²SCAN+rVV10 is usually too narrow, so it needn't be nearer the real one than the gap without.", "The magnetic orders were compared without spin–orbit coupling, which is strong on Os, and can change which is lowest.", "r²SCAN+rVV10 can choose the wrong magnetic order, or give one to a crystal that really has none."], "caution": "The crystal's structure or ground state is in some doubt; see the notes after the results.", "values": {"is_altermagnet": false, "largest_spin_moment_within_a_sphere_μB": 1.39}, "structure": {"cell": {"a": 4.656, "b": 7.334, "c": 7.517, "alpha": 106.6, "beta": 102.21, "gamma": 90.44}, "sites": [["Pb", "2i", 0.1701, 0.3519, 0.2938], ["Os", "2i", 0.3509, 0.1847, 0.7826], ["F", "2i", 0.0492, 0.0571, 0.842], ["F", "2i", 0.1118, 0.1844, 0.5444], ["F", "2i", 0.2116, 0.4208, 0.9002], ["F", "2i", 0.2815, 0.5642, 0.5924], ["F", "2i", 0.3447, 0.6852, 0.2747], ["F", "2i", 0.4153, 0.8037, 0.9764], ["F", "2i", 0.4829, 0.9472, 0.6689]], "relaxed_in": "r²SCAN+rVV10", "starting_structure": "a guess, made by putting other elements into another crystal's structure, and relaxing or resizing it with learned potentials"}, "ground_state": {"method": "r²SCAN+rVV10", "program": "dft", "energy_above_hull_meV_per_atom": 0, "magnetic_order": "antiferromagnetic"}, "notes_on_the_results": {"notes": ["In the calculated order, spins are opposed in all of the Os–Os pairs at 4.66 Å and in all at 4.81 Å. The real crystal's pattern can be another.", "It isn't an altermagnet, since a translation takes one spin's atoms to the other's, which makes the two spins' bands the same at every k-point. None of the orders that were searched is one.", "The remaining notes are on the crystal's structure and ground state.", "The ground state's band edges weren't searched for again with spin–orbit coupling, so its gap with that may be too wide."]}}